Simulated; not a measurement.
{"series": "The cleavage of wurtzite GaP", "what_changes": "the plane", "about": "These values are gathered from the members' own records, and the series may have further members that aren't given here. A pair of members is compared in the methods that have both. The methods disagree on it if two put it in opposite orders, each by more than any stated margin, and it's otherwise too close to tell if one is within that margin. Signs are counted likewise. A percentage is null where the mean size is within the margin. Agreement between methods doesn't show that they're right.", "quantities": [{"quantity": "the lowest relaxed work of separation, in J/m²", "methods_and_checks": ["The work of separation is the energy to part the crystal at a cut, per unit area, and so is the sum of the two new faces' energies. The rigid one moves the two sides apart with no atom relaxed, and the traction is its slope with the opening. r²SCAN relaxed a member in VASP 6.6.1 (a patched build), and any other functional is a single point on its structures, strained to its own lattice but for HSE06 and r²SCAN+rVV10. On the cases calculated so far, the main method missed its check against published measurements, most of them taken from abstracts or at second hand: Griffith's toughness was off by 31% (0.18 MPa√m) at the median of 37 measured planes of brittle crystals, and too low in 25, and the order was right in 92% of the pairs whose measurements differ by over 30%. The plane of lowest toughness was one that is seen to cleave most readily in 36 of 47 crystals."], "members": [{"member": "(0 0 0 1)", "note": "The narrow slab relaxed without the dipole correction, though its faces' levels differ by 1.5 eV. With it its ions would move a little, and those levels with them. The cut's two faces differ, and charge or a field can pass between them through so thin a slab. The work may then depend on its thickness. The rigid cut has no gap, as is usual for a polar cut, whose work may be much lower with a stepped cut in a larger cell than was searched. ", "r2SCAN": 2.27, "PBEsol": 2.12, "r2SCAN+rVV10": 2.54, "HSE06": 2.21}, {"member": "(1 0 -1 0)", "r2SCAN": 1.564, "PBEsol": 1.516, "r2SCAN+rVV10": 1.84, "HSE06": 1.481}], "agreement": {"margin": 0.03, "all methods": {"on_each_member's_sign": {"agree": 2, "disagree": 0}, "on_each_pair's_order": {"agree": 1, "disagree": 0}}, "PBEsol against r2SCAN": {"on_each_member's_sign": {"agree": 2, "disagree": 0}, "on_each_pair's_order": {"agree": 1, "disagree": 0}, "mean_difference": -0.099, "mean_absolute_difference_as_percent_of_the_mean_size": 5.2, "mean_absolute_difference_in_changes_between_members_as_percent_of_their_mean_size": 14.4}, "r2SCAN+rVV10 against r2SCAN": {"on_each_member's_sign": {"agree": 2, "disagree": 0}, "on_each_pair's_order": {"agree": 1, "disagree": 0}, "mean_difference": 0.273, "mean_absolute_difference_as_percent_of_the_mean_size": 14.2, "mean_absolute_difference_in_changes_between_members_as_percent_of_their_mean_size": 0.8}, "HSE06 against r2SCAN": {"on_each_member's_sign": {"agree": 2, "disagree": 0}, "on_each_pair's_order": {"agree": 1, "disagree": 0}, "mean_difference": -0.0715, "mean_absolute_difference_as_percent_of_the_mean_size": 3.7, "mean_absolute_difference_in_changes_between_members_as_percent_of_their_mean_size": 3.3}}}, {"quantity": "the rigid work of separation, in J/m²", "methods_and_checks": ["The work of separation is the energy to part the crystal at a cut, per unit area, and so is the sum of the two new faces' energies. The rigid one moves the two sides apart with no atom relaxed, and the traction is its slope with the opening. r²SCAN relaxed a member in VASP 6.6.1 (a patched build), and any other functional is a single point on its structures, strained to its own lattice but for HSE06 and r²SCAN+rVV10. On the cases calculated so far, the main method missed its check against published measurements, most of them taken from abstracts or at second hand: Griffith's toughness was off by 31% (0.18 MPa√m) at the median of 37 measured planes of brittle crystals, and too low in 25, and the order was right in 92% of the pairs whose measurements differ by over 30%. The plane of lowest toughness was one that is seen to cleave most readily in 36 of 47 crystals."], "members": [{"member": "(0 0 0 1)", "note": "The narrow slab relaxed without the dipole correction, though its faces' levels differ by 1.5 eV. With it its ions would move a little, and those levels with them. The cut's two faces differ, and charge or a field can pass between them through so thin a slab. The work may then depend on its thickness. The rigid cut has no gap, as is usual for a polar cut, whose work may be much lower with a stepped cut in a larger cell than was searched. ", "r2SCAN": 3.35, "PBEsol": 3.29, "r2SCAN+rVV10": 3.62}, {"member": "(1 0 -1 0)", "r2SCAN": 2.54, "PBEsol": 2.43, "r2SCAN+rVV10": 2.81}], "agreement": {"margin": 0.03, "all methods": {"on_each_member's_sign": {"agree": 2, "disagree": 0}, "on_each_pair's_order": {"agree": 1, "disagree": 0}}, "PBEsol against r2SCAN": {"on_each_member's_sign": {"agree": 2, "disagree": 0}, "on_each_pair's_order": {"agree": 1, "disagree": 0}, "mean_difference": -0.085, "mean_absolute_difference_as_percent_of_the_mean_size": 2.9, "mean_absolute_difference_in_changes_between_members_as_percent_of_their_mean_size": 6.2}, "r2SCAN+rVV10 against r2SCAN": {"on_each_member's_sign": {"agree": 2, "disagree": 0}, "on_each_pair's_order": {"agree": 1, "disagree": 0}, "mean_difference": 0.27, "mean_absolute_difference_as_percent_of_the_mean_size": 9.2, "mean_absolute_difference_in_changes_between_members_as_percent_of_their_mean_size": 0.0}}}, {"quantity": "the peak of the rigid traction, in GPa", "methods_and_checks": ["The work of separation is the energy to part the crystal at a cut, per unit area, and so is the sum of the two new faces' energies. The rigid one moves the two sides apart with no atom relaxed, and the traction is its slope with the opening. r²SCAN relaxed a member in VASP 6.6.1 (a patched build), and any other functional is a single point on its structures, strained to its own lattice but for HSE06 and r²SCAN+rVV10. On the cases calculated so far, the main method missed its check against published measurements, most of them taken from abstracts or at second hand: Griffith's toughness was off by 31% (0.18 MPa√m) at the median of 37 measured planes of brittle crystals, and too low in 25, and the order was right in 92% of the pairs whose measurements differ by over 30%. The plane of lowest toughness was one that is seen to cleave most readily in 36 of 47 crystals."], "members": [{"member": "(0 0 0 1)", "note": "The narrow slab relaxed without the dipole correction, though its faces' levels differ by 1.5 eV. With it its ions would move a little, and those levels with them. The cut's two faces differ, and charge or a field can pass between them through so thin a slab. The work may then depend on its thickness. The rigid cut has no gap, as is usual for a polar cut, whose work may be much lower with a stepped cut in a larger cell than was searched. ", "r2SCAN": 21.1, "PBEsol": 20.2, "r2SCAN+rVV10": 21.7}, {"member": "(1 0 -1 0)", "r2SCAN": 18.6, "PBEsol": 18.1, "r2SCAN+rVV10": 19.3}], "agreement": {"margin": 0.3, "all methods": {"on_each_member's_sign": {"agree": 2, "disagree": 0}, "on_each_pair's_order": {"agree": 1, "disagree": 0}}, "PBEsol against r2SCAN": {"on_each_member's_sign": {"agree": 2, "disagree": 0}, "on_each_pair's_order": {"agree": 1, "disagree": 0}, "mean_difference": -0.7, "mean_absolute_difference_as_percent_of_the_mean_size": 3.5, "mean_absolute_difference_in_changes_between_members_as_percent_of_their_mean_size": 16.0}, "r2SCAN+rVV10 against r2SCAN": {"on_each_member's_sign": {"agree": 2, "disagree": 0}, "on_each_pair's_order": {"agree": 1, "disagree": 0}, "mean_difference": 0.65, "mean_absolute_difference_as_percent_of_the_mean_size": 3.3, "mean_absolute_difference_in_changes_between_members_as_percent_of_their_mean_size": 4.0}}}, {"quantity": "Griffith's toughness at its least, in MPa√m", "methods_and_checks": ["The work of separation is the energy to part the crystal at a cut, per unit area, and so is the sum of the two new faces' energies. The rigid one moves the two sides apart with no atom relaxed, and the traction is its slope with the opening. r²SCAN relaxed a member in VASP 6.6.1 (a patched build), and any other functional is a single point on its structures, strained to its own lattice but for HSE06 and r²SCAN+rVV10. On the cases calculated so far, the main method missed its check against published measurements, most of them taken from abstracts or at second hand: Griffith's toughness was off by 31% (0.18 MPa√m) at the median of 37 measured planes of brittle crystals, and too low in 25, and the order was right in 92% of the pairs whose measurements differ by over 30%. The plane of lowest toughness was one that is seen to cleave most readily in 36 of 47 crystals."], "members": [{"member": "(0 0 0 1)", "note": "The narrow slab relaxed without the dipole correction, though its faces' levels differ by 1.5 eV. With it its ions would move a little, and those levels with them. The cut's two faces differ, and charge or a field can pass between them through so thin a slab. The work may then depend on its thickness. The rigid cut has no gap, as is usual for a polar cut, whose work may be much lower with a stepped cut in a larger cell than was searched. ", "r2SCAN": 0.6}, {"member": "(1 0 -1 0)", "r2SCAN": 0.478}]}]}